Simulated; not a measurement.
{"property": "how strain changes a point defect's energies", "host": "germanium", "formula": "Ge", "defect": "Al on a site of Ge paired with an interstitial Li", "symbol": "Al_Ge–Li_i", "method": "Plane-wave PAW DFT, in a supercell of 256 sites with one k-point away from Γ, Gaussian smearing of 0.01 eV and no symmetry, at 0 K and without vibrations, dispersion or spin–orbit coupling. Each charge starts from its own lowest site, structure and spin, which a search of many sites, rebonded shapes and random moves had found in r²SCAN and HSE06, without strain and with an older build. HSE06 relaxed the atoms to 0.005 eV/Å without strain, and to 0.01 at each strain of the series. DD-r²SCAN and r²SCAN each moved the atoms again, without strain. Each method has its own lattice and elastic constants, and its cutoff's middle is 390 eV in HSE06, 450 eV in DD-r²SCAN and 450 eV in r²SCAN. DD-r²SCAN is a dielectric-dependent global hybrid on r²SCAN, whose 5.8% of exact exchange is the inverse of r²SCAN's optical permittivity. Each relaxed cell was searched for lower electronic states. A strained one starts from the unstrained structure and magnetic order, so another form may come lower under strain. Dipoles come from the stress less the perfect supercell's, averaged over the defect's own symmetry.", "known_error": "Against measurements, and as a share of their mean size, HSE06 missed the volumes of 12 dopants in Si, Ge, GaAs and diamond by 20% on average, the pressure shifts of 16 levels in Si, Ge, GaAs and InP by 19%, and the traceless dipoles of 6 defects in Si and diamond by 26%, with every clear sign right. Most of those levels' shifts are largely the band's own. No other host was checked, and so no oxide or nitride.", "definitions": "Strain and stress are positive in tension. The conventional cell's a lies along x and its b in the plane of x and y, and tensors are listed as xx, yy, zz, yz, xz and xy. The elastic dipole is minus the formation energy's slope in the strain, with the atoms' chemical potentials fixed. The relaxation volume is that energy's slope in the pressure, where 1 Å³ is 6.24 meV/GPa. It's the crystal's change of volume at a fixed number of sites. An atom's listed neighbours are only its nearest, and may leave out bonds that are over about a tenth longer. Germanium's gap and conduction edge are taken at L, as in the real crystal, though a method can put Γ lower. Under biaxial strain the crystal is a film on the named plane with a free face, and under uniaxial stress a bar along the named direction with free sides, both by linear elasticity. Slopes are for the printed orientation under each equivalent plane or direction. The series takes at each sign the one that lowers the energy most, as if the defect could turn.", "notes": ["In this host relaxation volumes, and the slopes that follow from them, depend on the supercell's size. In r²SCAN a larger supercell changed 9 of 13 tested states' relaxation volumes in this host by 12 to 36%."], "host_crystal": {"space_group": "Fd-3m", "a_b_c_Å": {"HSE06": [5.686, 5.686, 5.686], "DD-r²SCAN": [5.667, 5.667, 5.667], "r²SCAN": [5.676, 5.676, 5.676]}, "volume_per_atom_Å3": {"HSE06": 22.98, "DD-r²SCAN": 22.75, "r²SCAN": 22.86}, "bulk_modulus_GPa": {"HSE06": 72, "DD-r²SCAN": 74, "r²SCAN": 72}, "elastic_constants_in_HSE06_GPa": {"C11": 128, "C12": 44, "C44": 68}, "band_gap_eV": {"HSE06": 0.74, "DD-r²SCAN": 0.67, "r²SCAN": 0.43}, "gap_under_pressure_meV_per_GPa": {"HSE06": 50.6, "DD-r²SCAN": 48.3, "r²SCAN": 46.5}}, "states": [{"charge": 0, "net_spin_μB": 0, "structure_in_HSE06": {"point_group_within_0.04_Å": "3m", "in_words": "One Al has 4 Ge at 2.42 to 2.50 Å and 1 Li at 2.55 Å, and lies on a site of Ge, which in the perfect crystal has 4 neighbours at a mean 2.46 Å. One Li lies between the sites, with 1 Al at 2.55 Å, 3 Ge at 2.57 Å and 6 Ge at 2.81 to 2.88 Å.", "nearest_atoms_Å": ["Al 0.74 0.74 0.74", "Li -0.74 -0.74 -0.74", "Ge 2.14 2.14 2.14", "Ge -0.76 2.08 -0.76", "Ge 2.08 -0.76 -0.76", "Ge -0.76 -0.76 2.08", "Ge -2.23 0.72 -2.23", "Ge 0.72 -2.23 -2.23", "Ge -2.23 -2.23 0.72", "Ge -0.76 -0.76 -3.62", "Ge -3.62 -0.76 -0.76", "Ge -0.76 -3.62 -0.76"]}, "Bader_charges_and_volumes_in_HSE06": "Al +1.83 e and 8.9 Å³; Li +0.86 e and 3.4 Å³", "elastic_dipole_eV": {"HSE06": [4.0, 4.0, 4.0, 0.5, 0.5, 0.5], "DD-r²SCAN": [4.2, 4.2, 4.2, 0.5, 0.5, 0.5], "r²SCAN": [4.1, 4.1, 4.1, 0.5, 0.5, 0.5]}, "relaxation_volume_Å3": {"HSE06": 8.9, "DD-r²SCAN": 9.2, "r²SCAN": 9.2}, "slopes_of_the_formation_energy": {"meV_per_%_of_biaxial_strain": {"(0 0 1), (0 1 0), (1 0 0)": {"HSE06": -52, "DD-r²SCAN": -55, "r²SCAN": -54}}, "meV_per_%_of_strain_under_uniaxial_stress": {"[1 1 0], [0 1 1], [1 0 1]": {"HSE06": -30, "DD-r²SCAN": -32, "r²SCAN": -31}, "[1 -1 0], [1 0 -1], [0 1 -1]": {"HSE06": -21, "DD-r²SCAN": -22, "r²SCAN": -22}}}}], "agreement_of_the_methods": "Each of the defect's volumes and slopes has 3 methods. Of the 4 that aren't close to zero, they agree on every sign, and their range is a median 5% of the largest size.", "series_in_HSE06": {"hydrostatic_pressure": {"volume_change_%": [-1.5, 0.0, 1.5], "pressure_GPa": [1.13, 0.0, -1.04], "band_gap_eV": [0.796, 0.74, 0.686], "charge_0": {"change_in_formation_energy_meV": [61, 0, -59], "mean_distance_from_Al_to_its_4_nearest_Ge_Å": [2.47, 2.483, 2.495], "mean_distance_from_Li_to_its_1_nearest_Al_Å": [2.54, 2.553, 2.566]}}, "biaxial_strain_on_(0 0 1)_unless_another_is_named": {"strain_%": [-2.0, -1.0, 0.0, 1.0, 2.0], "stress_GPa": [-3.05, -1.47, 0.0, 1.36, 2.62], "volume_change_per_unit_strain": 1.3, "band_gap_eV": [0.715, 0.735, 0.74, 0.598, 0.45], "charge_0": {"change_in_formation_energy_meV": [107, 53, 0, -52, -102], "mean_distance_from_Al_to_its_4_nearest_Ge_Å": [2.462, 2.472, 2.483, 2.494, 2.505], "mean_distance_from_Li_to_its_1_nearest_Al_Å": [2.532, 2.542, 2.553, 2.563, 2.574]}}, "uniaxial_stress_along_[1 1 0]_unless_another_is_named": {"strain_%": [-1.0, 0.0, 1.0], "stress_GPa": [-1.42, 0.0, 1.35], "volume_change_per_unit_strain": 0.64, "band_gap_eV": [0.639, 0.74, 0.616], "charge_0": {"direction": ["[1 -1 0]", null, "[1 1 0]"], "change_in_formation_energy_meV": [21, 0, -30], "mean_distance_from_Al_to_its_4_nearest_Ge_Å": [2.478, 2.483, 2.488], "mean_distance_from_Li_to_its_1_nearest_Al_Å": [2.548, 2.553, 2.559]}}}, "run_times": ["HSE06 relaxation and search for lower states of the perfect supercell, in the DFT code (256 atoms): 84 s on one H200.", "HSE06 relaxation and search for lower states, in the DFT code (257 atoms): 88 s on one H100.", "HSE06 relaxations and searches for lower states under strain of the perfect supercell, in the DFT code, 4 runs (256 atoms): 146 to 266 s each on one H200.", "HSE06 relaxations and searches for lower states under strain, in the DFT code (257 atoms): 636 s on one H100.", "DD-r²SCAN relaxation and search for lower states of the perfect supercell, in the DFT code (256 atoms): 108 s on one H200.", "DD-r²SCAN relaxation and search for lower states, in the DFT code (257 atoms): 108 s on one H100.", "r²SCAN relaxation and search for lower states of the perfect supercell, in the DFT code (256 atoms): 252 s on 32 vCPUs (AMD EPYC).", "r²SCAN relaxation and search for lower states, in the DFT code (257 atoms): 480 s on 32 vCPUs (AMD EPYC 9755)."]}